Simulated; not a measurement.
{"series": "Competing phases: perovskite ATiO₃ with 6 Sn for Ti in 8 formula units, with its cations in a quasi-random order, stress-free", "what_changes": "A", "about": "These values are gathered from the members' own records, and the series may have further members that aren't given here. A pair of members is compared in the methods that have both. The methods disagree on it if two put it in opposite orders, each by more than any stated margin, and it's otherwise too close to tell if one is within that margin. Signs are counted likewise. A percentage is null where the mean size is within the margin. Agreement between methods doesn't show that they're right.", "quantities": [{"quantity": "its energy over the compounds into which it could split, in meV per formula unit", "methods_and_checks": ["DFT in VASP at 0 K, in small ordered cells, from structures that the learned potential PET-MAD proposed. Each functional has its own relaxations, but for HSE06, which is on the r²SCAN+rVV10 structures. For such cells it has no check against measurements. A doped cell is one arrangement in one shape of cell, either of which can decide the sign of a change."], "members": [{"member": "Ba", "note": "As the cell repeats, its remaining Ti atoms form endless rows of sites under 4 Å apart.", "r²SCAN+rVV10": -3.2, "PBEsol": -2.7, "LDA": -1.8, "HSE06": -0.5}, {"member": "Ca", "note": "As the cell repeats, its remaining Ti atoms form endless rows of sites under 4 Å apart.", "r²SCAN+rVV10": 31.0, "PBEsol": 31.8, "LDA": 33.5, "HSE06": 32.5}, {"member": "Sr", "note": "As the cell repeats, its remaining Ti atoms form endless rows of sites under 4 Å apart.", "r²SCAN+rVV10": 25.7, "PBEsol": 30.3, "LDA": 32.1, "HSE06": 29.4}], "agreement": {"margin": 1.5, "all methods": {"on_each_member's_sign": {"agree": 2, "disagree": 0, "too_close_to_tell": 1}, "on_each_pair's_order": {"agree": 2, "disagree": 0, "too_close_to_tell": 1}}, "PBEsol against r²SCAN+rVV10": {"on_each_member's_sign": {"agree": 3, "disagree": 0}, "on_each_pair's_order": {"agree": 2, "disagree": 0, "too_close_to_tell": 1}, "mean_difference": 1.97, "mean_absolute_difference_as_percent_of_the_mean_size": 9.8, "mean_absolute_difference_in_changes_between_members_as_percent_of_their_mean_size": 12.0}, "LDA against r²SCAN+rVV10": {"on_each_member's_sign": {"agree": 3, "disagree": 0}, "on_each_pair's_order": {"agree": 2, "disagree": 0, "too_close_to_tell": 1}, "mean_difference": 3.43, "mean_absolute_difference_as_percent_of_the_mean_size": 17.2, "mean_absolute_difference_in_changes_between_members_as_percent_of_their_mean_size": 14.6}, "HSE06 against r²SCAN+rVV10": {"on_each_member's_sign": {"agree": 2, "disagree": 0, "too_close_to_tell": 1}, "on_each_pair's_order": {"agree": 3, "disagree": 0}, "mean_difference": 2.63, "mean_absolute_difference_as_percent_of_the_mean_size": 13.2, "mean_absolute_difference_in_changes_between_members_as_percent_of_their_mean_size": 6.4}}}]}